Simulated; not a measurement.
{"series": "Selective deposition: HfCl₄ [hafnium tetrachloride] on a layer of HexSH [hexanethiol] on each surface", "what_changes": "the surface", "about": "These values are gathered from the members' own records, and the series may have further members that aren't given here. A pair of members is compared in the methods that have both. The methods disagree on it if two put it in opposite orders, each by more than any stated margin, and it's otherwise too close to tell if one is within that margin. Signs are counted likewise. A percentage is null where the mean size is within the margin. Agreement between methods doesn't show that they're right.", "quantities": [{"quantity": "the whole precursor's adsorption energy on the full layer, in eV", "methods_and_checks": ["Plane-wave PAW DFT on slabs in the DFT code. Learned potentials proposed the structures, r²SCAN+rVV10 converged them, and any other method is a single point on those. Energies have no zero-point terms. Each member has the fastest of its searched reactions, by transition-state theory at 250 °C and 10 Pa, so the sort can change along the series. A product can fall back until its by-product leaves, or until a further step uses it up, which is assumed to take a second. An H atom that splits off an arriving molecule on a metal is assumed not to return. The layer is one packing in a small periodic cell, on an ideal slab, and a missing molecule repeats in every cell. A real layer has a range of gaps, and boundaries and dirt, and can spread aside to make room. A co-reactant can also change it, as by hydrolysing a silane's remaining ligands. So these numbers don't say whether a real film grows. No barrier in a layer has been checked against a measurement. Forty cases on layers were searched again, from another seed and with twice the effort. In r²SCAN+rVV10, 76 bound states moved by 0.06 eV on average (5% of the binding), and three were lower by 0.2 to 0.9 eV. 126 reactions' tops moved by 0.15 eV (13% of their mean distance from the gas's level): 12 were lower by 0.2 to 1.3 eV, and 14 higher by 0.2 to 1.0. So the fastest rate at 250 °C moved over a hundredfold on 17 of 75 faces. Both searches share their potentials and their rules for sites, and can miss the same path. These are calculated steps on ideal slabs, and no forecast of whether or where a film grows, even where the methods agree. A rule that we built on such steps called 22 of 50 published cases of selective deposition rightly (44%), where always saying “no selectivity” gets 25."], "members": [{"member": "amorphous HfO₂ with 6.7 OH per nm²", "r²SCAN+rVV10": -0.76, "rev-vdW-DF2": -0.39, "optB88-vdW": -0.65, "HSE06-D3(BJ)": -1.15, "ωB97M-V": -1.0}, {"member": "bare Cu(111)", "r²SCAN+rVV10": -0.3, "rev-vdW-DF2": -0.25, "optB88-vdW": -0.39}, {"member": "bare Ru(0001)", "r²SCAN+rVV10": -0.29, "rev-vdW-DF2": -0.25, "optB88-vdW": -0.4}, {"member": "bare W(110)", "r²SCAN+rVV10": -0.27, "rev-vdW-DF2": -0.2, "optB88-vdW": -0.33}], "agreement": {"margin": 0.1, "all methods": {"on_each_member's_sign": {"agree": 4, "disagree": 0}, "on_each_pair's_order": {"agree": 3, "disagree": 0, "too_close_to_tell": 3}}, "rev-vdW-DF2 against r²SCAN+rVV10": {"on_each_member's_sign": {"agree": 4, "disagree": 0}, "on_each_pair's_order": {"agree": 3, "disagree": 0, "too_close_to_tell": 3}, "mean_difference": 0.133, "mean_absolute_difference_as_percent_of_the_mean_size": 32.7, "mean_absolute_difference_in_changes_between_members_as_percent_of_their_mean_size": 68.2}, "optB88-vdW against r²SCAN+rVV10": {"on_each_member's_sign": {"agree": 4, "disagree": 0}, "on_each_pair's_order": {"agree": 3, "disagree": 0, "too_close_to_tell": 3}, "mean_difference": -0.0375, "mean_absolute_difference_as_percent_of_the_mean_size": 22.8, "mean_absolute_difference_in_changes_between_members_as_percent_of_their_mean_size": 46.6}}}, {"quantity": "the energy of the fastest reaction's top on the full layer, from the reactants, in eV"}, {"quantity": "the whole precursor's adsorption energy on the layer with one molecule missing, in eV", "methods_and_checks": ["Plane-wave PAW DFT on slabs in the DFT code. Learned potentials proposed the structures, r²SCAN+rVV10 converged them, and any other method is a single point on those. Energies have no zero-point terms. Each member has the fastest of its searched reactions, by transition-state theory at 250 °C and 10 Pa, so the sort can change along the series. A product can fall back until its by-product leaves, or until a further step uses it up, which is assumed to take a second. An H atom that splits off an arriving molecule on a metal is assumed not to return. The layer is one packing in a small periodic cell, on an ideal slab, and a missing molecule repeats in every cell. A real layer has a range of gaps, and boundaries and dirt, and can spread aside to make room. A co-reactant can also change it, as by hydrolysing a silane's remaining ligands. So these numbers don't say whether a real film grows. No barrier in a layer has been checked against a measurement. Forty cases on layers were searched again, from another seed and with twice the effort. In r²SCAN+rVV10, 76 bound states moved by 0.06 eV on average (5% of the binding), and three were lower by 0.2 to 0.9 eV. 126 reactions' tops moved by 0.15 eV (13% of their mean distance from the gas's level): 12 were lower by 0.2 to 1.3 eV, and 14 higher by 0.2 to 1.0. So the fastest rate at 250 °C moved over a hundredfold on 17 of 75 faces. Both searches share their potentials and their rules for sites, and can miss the same path. These are calculated steps on ideal slabs, and no forecast of whether or where a film grows, even where the methods agree. A rule that we built on such steps called 22 of 50 published cases of selective deposition rightly (44%), where always saying “no selectivity” gets 25."], "members": [{"member": "amorphous HfO₂ with 6.7 OH per nm²", "r²SCAN+rVV10": -1.92, "rev-vdW-DF2": -1.48, "optB88-vdW": -1.81, "HSE06-D3(BJ)": -2.19, "ωB97M-V": -2.28}, {"member": "bare Cu(111)", "r²SCAN+rVV10": -0.49, "rev-vdW-DF2": -0.43, "optB88-vdW": -0.65}, {"member": "bare Ru(0001)", "r²SCAN+rVV10": -0.53, "rev-vdW-DF2": -0.45, "optB88-vdW": -0.68}, {"member": "bare W(110)", "r²SCAN+rVV10": -0.47, "rev-vdW-DF2": -0.44, "optB88-vdW": -0.65}], "agreement": {"margin": 0.1, "all methods": {"on_each_member's_sign": {"agree": 4, "disagree": 0}, "on_each_pair's_order": {"agree": 3, "disagree": 0, "too_close_to_tell": 3}}, "rev-vdW-DF2 against r²SCAN+rVV10": {"on_each_member's_sign": {"agree": 4, "disagree": 0}, "on_each_pair's_order": {"agree": 3, "disagree": 0, "too_close_to_tell": 3}, "mean_difference": 0.152, "mean_absolute_difference_as_percent_of_the_mean_size": 17.9, "mean_absolute_difference_in_changes_between_members_as_percent_of_their_mean_size": 28.5}, "optB88-vdW against r²SCAN+rVV10": {"on_each_member's_sign": {"agree": 4, "disagree": 0}, "on_each_pair's_order": {"agree": 3, "disagree": 0, "too_close_to_tell": 3}, "mean_difference": -0.095, "mean_absolute_difference_as_percent_of_the_mean_size": 17.6, "mean_absolute_difference_in_changes_between_members_as_percent_of_their_mean_size": 20.0}}}, {"quantity": "the energy of the fastest reaction's top on the layer with one molecule missing, from the reactants, in eV"}]}